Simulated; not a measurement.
{"formula": "Ca4MgB3N6", "space_group": "Im-3m", "property": "Bader charges", "method": {"name": "r²SCAN, with Bader's analysis of the density", "program": "our DFT code", "known_error": "In our tests on over 100 crystals, our DFT code's and VASP's mean charges of an element differed by 0.01 e in the median, and by about 0.3 e at most, in perchlorates, where our DFT code's match a calculation with all the electrons."}, "notes": ["A Bader charge is not an oxidation state: in a salt it's usually smaller, and in an alloy it also counts how the atoms share the space.", "Our own script averages the atoms' charges, and gives any maximum of the density on a bond between two like atoms of a non-metal or metalloid to those atoms.", "Electrons between the atoms, as in an electride, count as an atom's unless the density has a maximum there."], "values": {"mean_charges_e": {"Ca": 1.47, "Mg": 1.74, "B": 2.09, "N": -2.31}, "mean_basin_volumes_Å3": {"Ca": 12.7, "Mg": 4.7, "B": 3.6, "N": 18.9}}, "structure": {"cell": {"a": 7.111}, "sites": [["Ca", "8c", 0.25, 0.25, 0.25], ["Mg", "2a", 0, 0, 0], ["B", "6b", 0, 0.5, 0.5], ["N", "12e", 0.3109, 0, 0]], "relaxed_in": "r²SCAN", "starting_structure": "a guess, made by putting other elements into another crystal's structure, and relaxing or resizing it with learned potentials"}, "ground_state": {"method": "r²SCAN", "program": "our DFT code", "energy_above_hull_meV_per_atom": 33, "magnetic_order": "none"}, "notes_on_the_results": {"notes": ["The remaining notes are on the crystal's structure and ground state.", "The ground state's Fermi level lies about 1.1 eV above a gap of about 2.9 eV, with 1 electron between them for every 14 atoms."]}, "run_times": {"this_property": ["Our DFT code, r²SCAN single point with Bader charges (14 atoms, 8×8×8 k-mesh): 17 s on 4 vCPUs (AMD EPYC)."]}}